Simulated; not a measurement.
{"formula": "Sc6MoBi2", "space_group": "P-62m", "property": "Bader charges", "method": {"name": "r²SCAN, with Bader's analysis of the density", "program": "our DFT code", "known_error": "In our tests on over 100 crystals, our DFT code's and VASP's mean charges of an element differed by 0.01 e in the median, and by about 0.3 e at most, in perchlorates, where our DFT code's match a calculation with all the electrons."}, "notes": ["Sites are numbered by element in the order of the structure's list, and are given only where an element's atoms differ by 0.05 e or more.", "A Bader charge is not an oxidation state: in a salt it's usually smaller, and in an alloy it also counts how the atoms share the space.", "Our own script averages the atoms' charges, and gives any maximum of the density on a bond between two like atoms of a non-metal or metalloid to those atoms.", "Electrons between the atoms, as in an electride, count as an atom's unless the density has a maximum there.", "The values leave out spin–orbit coupling."], "values": {"mean_charges_e": {"Sc": 1.31, "Mo": -3.86, "Bi": -2.01}, "charges_of_unlike_sites_e": {"Sc1": 1.38, "Sc2": 1.25}, "mean_basin_volumes_Å3": {"Sc": 14.0, "Mo": 45.6, "Bi": 41.8}}, "structure": {"cell": {"a": 7.731, "c": 4.12}, "sites": [["Sc", "3f", 0.3913, 0, 0], ["Sc", "3g", 0.7663, 0, 0.5], ["Mo", "1a", 0, 0, 0], ["Bi", "2d", "1/3", "2/3", 0.5]], "relaxed_in": "r²SCAN", "starting_structure": "a guess, made by putting other elements into another crystal's structure, and relaxing or resizing it with learned potentials"}, "ground_state": {"method": "r²SCAN", "program": "our DFT code", "energy_above_hull_meV_per_atom": 0, "magnetic_order": "none"}, "run_times": {"this_property": ["Our DFT code, r²SCAN single point with Bader charges (9 atoms, 588 k-points): 35 s on 4 vCPUs (AMD EPYC)."]}}